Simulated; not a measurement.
{"material": "Fm-3m Li₂O(111) on P6₃/mmc AgCoO₂(0001)", "family": "junctions of semiconductors and insulators", "design": {"substrate": "AgCoO2", "film": "Li2O", "fit": 1}, "method": "One abrupt interface between two stoichiometric slabs in vacuum, at 0 K, with the film strained to the substrate. Indices are on the axes of each space group's standard setting. Each crystal was relaxed beforehand in r²SCAN+rVV10 in VASP. The learned potential PET-MAD ranked its faces and endings, and with D3 chose the arrangement, and but for magnetic metals and some other magnets set the film's thinning and inner displacements and each slab's far face, which DFT holds as they are. r²SCAN+rVV10 in our DFT code (PAW, 480 eV, dipole correction) relaxed up to 6 Å on each side of the interface, and the same atoms of each slab alone, for up to three pairs of endings. The values are those of the pair with the highest work of separation less the cost of its two cuts, which is the potential's less what the bare slabs gain in DFT. Band edges are those of the unstrained bulk crystals in HSE06, plus any spin–orbit shift from r²SCAN in VASP, lined up by the atoms' potentials in each slab's middle, and followed to the interface along any field there.", "check_against_measurements": {"summary": "The valence offsets were compared with published measurements on 103 pairs, whatever face was measured, and the conduction offsets on 40, many of them derived from measured gaps. They were 0.91 and 0.93 eV off (root mean square). Half of the valence offsets were within 0.38 eV, but 19 missed by over 1 eV, and the worst by 3.9 eV. Sorted afterwards, those with a face that is said to be made neutral by a partly filled plane, or with a warning of a field, did no better than predicting no change, and those with a gap of over 6 eV were about 1.2 eV off. The work and the dipole are unchecked. About a fifth of the library was added after this comparison: most of its magnets, ordered alloys and semimetals, every crystal of over 24 atoms, and those with Pr, Nd or a noble gas.", "properties": {"valence offset": {"bar": "missed, with a mean error in a change of 0.92 eV, against a bar of 0.35 and 1.76 for predicting no change", "least_change_taken_as_resolved": "0.95 eV"}, "conduction offset": {"bar": "missed, with a mean error in a change of 0.70 eV, against a bar of 0.35 and 1.42 for predicting no change", "least_change_taken_as_resolved": "0.95 eV"}}}, "known_limit": "Our DFT code often warns that a k-mesh, which is shifted off Γ, lacks the crystal's symmetry. For 107 bulk crystals with that warning, the HSE06 gaps were within 0.1 eV of VASP's. Its effect on the slabs is untested.", "warnings": ["Nothing tests how far the two crystals would react in time, or whether this interface could be grown. Other faces, endings or oxygen contents can give very different values."], "caution": "Some of these results are doubtful; see the notes after them.", "substrate": {"formula": "AgCoO2", "space_group": "P6_3/mmc", "lattice_lengths_A": [2.853, 2.853, 12.242], "face": "(0001)", "cells_in_the_ending": 2, "outer_planes_before_relaxing": "Ag, O₂ at 2.1 Å", "on_the_relaxed_bare_face": "each element's outermost atom lies at a depth of 0.0 Å for Ag, 1.7 Å for O and 2.7 Å for Co", "hse06_gap_eV": 2.8, "r2scan_rvv10_gap_without_spin_orbit_coupling_eV": 1.12, "spin_orbit_coupling_included": true, "bare_ionisation_energy_eV": 5.26, "bare_electron_affinity_eV": 2.47}, "film": {"formula": "Li2O", "space_group": "Fm-3m", "lattice_lengths_A": [4.565, 4.565, 4.565], "face": "(111)", "cells_in_the_ending": 1, "outer_planes_before_relaxing": "Li, O at 0.7 Å, Li at 1.3 Å, Li at 2.6 Å", "on_the_relaxed_bare_face": "each element's outermost atom lies at a depth of 0.0 Å for Li and 0.6 Å for O", "note": "The lattice lengths are the unstrained crystal's, and the bare levels the strained film's.", "hse06_gap_eV": 6.67, "r2scan_rvv10_gap_without_spin_orbit_coupling_eV": 5.72, "spin_orbit_coupling_included": false, "bare_ionisation_energy_eV": 5.17, "bare_electron_affinity_eV": -1.49}, "fit": "3 cells of Li₂O(111) on 4 of AgCoO₂(0001), with [11-2] along [1-210], in 28.2 Å² and 127 atoms; the film is strained by +2.1% and +2.1% in the plane and −0.8% along its normal", "values": {"valence_offset_eV": -2.78, "conduction_offset_eV": 1.09, "work_of_separation_J_per_m2": 1.03, "shortest_distance_across_A": 2.16, "interface_dipole_eV": -2.87, "alignment": "straddling (type I), with the lower conduction edge in AgCoO₂ and the higher valence edge in AgCoO₂"}, "standard_errors": {}, "definitions": {"valence_offset_eV": "The film's valence edge less the substrate's.", "conduction_offset_eV": "The film's conduction edge less the substrate's.", "work_of_separation_J_per_m2": "The energy to part the interface into two relaxed slabs, with the film still strained.", "shortest_distance_across_A": "The shortest distance between an atom of the substrate and one of the film.", "interface_dipole_eV": "How far joining raises the film's levels against the substrate's, from where a common vacuum level puts them."}, "search": ["the learned potential PET-MAD, with D3's dispersion, relaxed 32 placings, and has a work of separation of 1.26 J/m² for this one", "AgCoO₂(0001) is made neutral by a partly filled outer plane, and ends, before relaxing and in 2 cells of its face, in Ag, O₂ at 2.1 Å", "Li₂O ends, before relaxing and in one cell of its face, in Li, O at 0.7 Å, Li at 1.3 Å, Li at 2.6 Å"], "other_endings": [], "bonding": "shortest distance across 2.16 Å (O–Ag, the film's atom first); contacts within 1.17 times their covalent radii and 0.7 Å of both atoms' shortest: O–Ag 7.1 per nm² at 2.16–2.44 Å, Li–Ag 21.3 per nm² at 2.53–2.60 Å", "structure": {"cell_A": [[2.853, 4.941, 0.0], [-5.706, 0.0, 0.0], [0.0, 0.0, 56.0]], "symbols": "Ag O O Co Co O O Ag Ag O O Co Co O O Ag Ag O O Co Co O O Ag Ag O O Co Co O O Ag Ag O O Co Co O O Ag Ag O O Co Co O O Ag Ag O O Co Co O O Ag Ag O O Co Co O O Ag Li O Li Li O Li Li O Li Li O Li Li O Li Li O Li Li O Li Li O Li Li O Li Li O Li Li O Li Li O Li Li O Li Li O Li Li O Li Li O Li Li O Li Li O Li Li O Li Li O Li Li O Li", "substrate_atoms": 64, "positions_from_the_learned_potential_A": [[-4.27, 0.67, 6.85], [-1.43, 4.15, 8.58], [-2.85, 1.62, 8.53], [-2.85, 0.0, 9.53], [-1.43, 2.48, 9.48], [-1.43, 0.84, 10.45], [-2.85, 3.28, 10.44], [-1.43, 0.82, 12.55], [-2.85, 3.29, 12.55], [-1.43, 0.82, 14.65], [-2.85, 3.29, 14.65], [-2.85, 0.0, 15.61], [-1.43, 2.47, 15.61], [-1.43, 4.12, 16.57], [-2.85, 1.65, 16.57], [-1.43, 4.12, 18.67], [-2.85, 1.65, 18.67], [-1.43, 4.12, 20.77], [-2.85, 1.65, 20.77], [-2.85, 0.0, 21.73], [-1.43, 2.47, 21.73], [-1.43, 0.82, 22.69], [-2.85, 3.29, 22.69], [-1.43, 0.82, 24.79], [-2.85, 3.29, 24.79], [-1.44, 0.82, 26.89], [-2.86, 3.3, 26.87], [-2.86, 0.0, 27.87], [-1.44, 2.48, 27.82], [-1.45, 4.1, 28.79], [-2.86, 1.68, 28.79], [-2.84, 3.25, 30.5], [-1.42, 0.67, 6.85], [1.43, 4.15, 8.58], [-0.0, 1.62, 8.53], [-0.0, 0.0, 9.53], [1.43, 2.48, 9.48], [-4.28, 0.84, 10.45], [-0.0, 3.28, 10.44], [-4.28, 0.82, 12.55], [-0.0, 3.29, 12.55], [-4.28, 0.82, 14.65], [-0.0, 3.29, 14.65], [0.0, 0.0, 15.61], [1.43, 2.47, 15.61], [1.43, 4.12, 16.57], [-0.0, 1.65, 16.57], [1.43, 4.12, 18.67], [-0.0, 1.65, 18.67], [1.43, 4.12, 20.77], [-0.0, 1.65, 20.77], [0.0, 0.0, 21.73], [1.43, 2.47, 21.73], [-4.28, 0.82, 22.69], [-0.0, 3.29, 22.69], [-4.28, 0.82, 24.79], [-0.0, 3.29, 24.79], [-4.27, 0.82, 26.89], [-0.0, 3.31, 26.89], [-2.86, 4.93, 27.82], [-4.27, 2.48, 27.82], [1.45, 4.11, 28.8], [-0.0, 1.65, 28.75], [-0.01, 1.69, 30.75], [-1.93, 1.68, 49.15], [-0.03, 1.68, 48.54], [-3.83, 1.68, 47.89], [-0.03, 1.68, 46.59], [-3.83, 1.68, 45.94], [-1.93, 1.68, 45.3], [-3.83, 1.68, 44.0], [-1.93, 1.68, 43.35], [-0.03, 1.68, 42.7], [-1.93, 1.68, 41.39], [-0.03, 1.68, 40.74], [-3.83, 1.68, 40.08], [-0.03, 1.68, 38.78], [-3.83, 1.68, 38.12], [-1.93, 1.68, 37.47], [-3.83, 1.68, 36.2], [-1.92, 1.69, 35.5], [-0.02, 1.69, 34.94], [-1.89, 1.68, 33.59], [-2.88, 3.33, 32.87], [-3.71, 1.61, 32.31], [-4.78, 0.03, 49.15], [-2.88, 0.03, 48.54], [-0.98, 0.03, 47.89], [-2.88, 0.03, 46.59], [-0.97, 0.03, 45.94], [-4.78, 0.03, 45.3], [-0.98, 0.03, 44.0], [-4.78, 0.03, 43.35], [-2.88, 0.03, 42.7], [-4.78, 0.03, 41.39], [-2.88, 0.03, 40.74], [-0.98, 0.03, 40.08], [-2.88, 0.03, 38.78], [-0.98, 0.03, 38.12], [-4.78, 0.03, 37.47], [-0.98, 0.03, 36.2], [-4.8, 0.04, 35.5], [-2.89, 0.04, 34.9], [-4.82, 0.05, 33.59], [-0.02, 1.69, 32.88], [1.71, 4.89, 32.22], [0.92, 3.32, 49.15], [-2.88, 3.33, 48.54], [-0.98, 3.33, 47.89], [-2.88, 3.33, 46.59], [-0.97, 3.33, 45.94], [0.92, 3.33, 45.3], [-0.98, 3.33, 44.0], [0.92, 3.33, 43.35], [-2.88, 3.33, 42.7], [0.92, 3.33, 41.39], [-2.88, 3.33, 40.74], [-0.98, 3.33, 40.08], [-2.88, 3.33, 38.78], [-0.98, 3.33, 38.12], [0.92, 3.33, 37.47], [-0.98, 3.33, 36.2], [0.93, 3.32, 35.5], [-2.88, 3.33, 34.91], [0.92, 3.32, 33.6], [-2.88, 0.04, 32.98], [-0.97, 3.49, 32.29]], "relaxed_positions_A": [[-4.27, 0.67, 6.85], [-1.43, 4.15, 8.58], [-2.85, 1.62, 8.53], [-2.85, 0.0, 9.53], [-1.43, 2.48, 9.48], [-1.43, 0.84, 10.45], [-2.85, 3.28, 10.44], [-1.43, 0.82, 12.55], [-2.85, 3.29, 12.55], [-1.43, 0.82, 14.65], [-2.85, 3.29, 14.65], [-2.85, 0.0, 15.61], [-1.43, 2.47, 15.61], [-1.43, 4.12, 16.57], [-2.85, 1.65, 16.57], [-1.43, 4.12, 18.67], [-2.85, 1.65, 18.67], [-1.43, 4.12, 20.77], [-2.85, 1.65, 20.77], [-2.85, 0.0, 21.73], [-1.43, 2.47, 21.73], [-1.43, 0.82, 22.69], [-2.85, 3.29, 22.69], [-1.43, 0.82, 24.79], [-2.85, 3.29, 24.79], [-1.44, 0.81, 26.9], [-2.85, 3.29, 26.89], [-2.85, -0.0, 27.89], [-1.44, 2.48, 27.83], [-1.45, 4.1, 28.83], [-2.85, 1.68, 28.82], [-2.85, 3.28, 30.48], [-1.42, 0.67, 6.85], [1.43, 4.15, 8.58], [-0.0, 1.62, 8.53], [-0.0, 0.0, 9.53], [1.43, 2.48, 9.48], [-4.28, 0.84, 10.45], [-0.0, 3.28, 10.44], [-4.28, 0.82, 12.55], [0.0, 3.29, 12.55], [-4.28, 0.82, 14.65], [0.0, 3.29, 14.65], [0.0, 0.0, 15.61], [1.43, 2.47, 15.61], [1.43, 4.12, 16.57], [0.0, 1.65, 16.57], [1.43, 4.12, 18.67], [0.0, 1.65, 18.67], [1.43, 4.12, 20.77], [0.0, 1.65, 20.77], [0.0, 0.0, 21.73], [1.43, 2.47, 21.73], [-4.28, 0.82, 22.69], [0.0, 3.29, 22.69], [-4.28, 0.82, 24.79], [0.0, 3.29, 24.79], [-4.27, 0.81, 26.9], [-0.0, 3.31, 26.9], [-2.85, 4.93, 27.84], [-4.27, 2.48, 27.84], [1.45, 4.1, 28.83], [-0.0, 1.65, 28.76], [-0.01, 1.68, 30.76], [-1.93, 1.68, 49.18], [-0.03, 1.68, 48.57], [-3.83, 1.69, 47.91], [-0.03, 1.68, 46.62], [-3.83, 1.69, 45.97], [-1.93, 1.68, 45.33], [-3.83, 1.69, 44.03], [-1.93, 1.69, 43.38], [-0.03, 1.69, 42.72], [-1.93, 1.69, 41.42], [-0.03, 1.69, 40.76], [-3.83, 1.69, 40.11], [-0.03, 1.69, 38.8], [-3.83, 1.69, 38.15], [-1.93, 1.69, 37.5], [-3.83, 1.69, 36.19], [-1.92, 1.7, 35.54], [-0.02, 1.69, 34.92], [-1.88, 1.69, 33.56], [-2.88, 3.33, 32.92], [-3.68, 1.59, 32.25], [-4.78, 0.03, 49.18], [-2.88, 0.04, 48.57], [-0.98, 0.04, 47.91], [-2.88, 0.04, 46.62], [-0.97, 0.04, 45.97], [-4.78, 0.04, 45.33], [-0.98, 0.04, 44.03], [-4.78, 0.04, 43.38], [-2.88, 0.04, 42.72], [-4.78, 0.04, 41.42], [-2.88, 0.04, 40.76], [-0.98, 0.04, 40.11], [-2.88, 0.04, 38.8], [-0.98, 0.04, 38.15], [-4.78, 0.04, 37.5], [-0.98, 0.03, 36.19], [-4.8, 0.04, 35.54], [-2.89, 0.04, 34.89], [-4.83, 0.06, 33.56], [-0.02, 1.7, 32.91], [1.68, 4.86, 32.17], [0.92, 3.33, 49.18], [-2.88, 3.33, 48.57], [-0.98, 3.33, 47.91], [-2.88, 3.33, 46.62], [-0.97, 3.33, 45.97], [0.92, 3.33, 45.33], [-0.98, 3.33, 44.03], [0.92, 3.33, 43.38], [-2.88, 3.33, 42.72], [0.92, 3.33, 41.42], [-2.88, 3.33, 40.76], [-0.98, 3.33, 40.11], [-2.88, 3.33, 38.8], [-0.98, 3.33, 38.15], [0.92, 3.33, 37.5], [-0.98, 3.34, 36.19], [0.93, 3.32, 35.54], [-2.88, 3.33, 34.89], [0.92, 3.31, 33.58], [-2.88, 0.04, 33.01], [-0.97, 3.52, 32.23]], "largest_force_eV_per_A": 0.034}, "notes_on_the_results": {"warnings": ["Alone, the slab of AgCoO₂ has states deep in its gap, as a face that isn't fully reconstructed does. Its bare levels, the dipole and the work may therefore be far from a real surface's, and so may the line-up where the crystals hardly bond.", "The joined cell has rearranged, moving an atom of Ag in AgCoO₂ by 1.7 Å, and another search could end elsewhere.", "Alone, the slab of AgCoO₂ has rearranged, moving an atom of Ag by 1.6 Å, much as in the joined cell. Its bare levels are that slab's, and the work is measured against it."]}, "run_times": ["structure search with the learned potential PET-MAD and D3 (127 atoms): 235 s on 16 vCPUs (Intel Xeon).", "r²SCAN+rVV10 potentials and edges of a bulk crystal in our DFT code, 2 runs (3 to 8 atoms): 4 s each on 16 vCPUs (AMD EPYC).", "HSE06 band edges of a bulk crystal in our DFT code, 2 runs (3 to 8 atoms): 4 to 9 s each on 16 vCPUs (AMD EPYC).", "r²SCAN+rVV10 relaxation of a slab in our DFT code (127 atoms): 1,102 s on 16 vCPUs (AMD EPYC).", "r²SCAN+rVV10 single point of a slab in our DFT code, 3 runs (63 to 127 atoms): 27 to 327 s each on 16 vCPUs (AMD EPYC, Intel Xeon).", "r²SCAN+rVV10 relaxation of a slab in our DFT code, 2 runs (63 to 64 atoms): 28 to 85 s each on 16 vCPUs (AMD EPYC)."]}